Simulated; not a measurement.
{"formula": "LaNiAl4Ge2", "space_group": "R-3m", "property": "plasma frequency and Fermi velocity", "method": {"name": "r²SCAN", "program": "The DFT code and BoltzTraP2 26.3.1", "known_error": "In our tests on 28 metals, its plasma frequencies missed the measured ones by 13% in the median and were mostly too high, most of all in the magnets Fe and FeSn, at 1.7 and 2.6 times the measured."}, "notes": ["BoltzTraP2 interpolated the bands from 438 irreducible k-points. The sums over the Fermi surface are at 300 K, without spin–orbit coupling. The plasma frequency is Drude's, unscreened. All electrons are taken to have one mean free path λ, which isn't calculated. Correlations that make electrons heavier are left out."], "structure": {"cell": {"a": 4.123, "c": 31.772}, "sites": [["La", "3a", 0, 0, 0], ["Ni", "3b", 0, 0, 0.5], ["Al", "6c", 0, 0, 0.1879], ["Al", "6c", 0, 0, 0.425], ["Ge", "6c", 0, 0, 0.2724]], "relaxed_in": "r²SCAN", "starting_structure": "a guess, made by putting other elements into another crystal's structure, and relaxing or resizing it with learned potentials"}, "values": {"plasma_frequency_eV": 3.19, "rms_fermi_velocity_1e5_m_per_s": 6.49, "resistivity_times_mean_free_path_1e-16_ohm_m2": 33.3, "lowest_plasma_frequency_eV": 2.37, "highest_plasma_frequency_eV": 3.52, "resistivity_times_mean_free_path_along_best_axis_1e-16_ohm_m2": 27.0, "resistivity_times_mean_free_path_along_worst_axis_1e-16_ohm_m2": 63.4}, "ground_state": {"method": "r²SCAN", "program": "dft", "energy_above_hull_meV_per_atom": 0, "magnetic_order": "none"}, "notes_on_the_results": {"notes": ["The plasma frequency is 3.52 eV in the ab plane and 2.37 along c, with a root mean square of 3.19. On their own k-mesh, these sums have 0.18 states per eV and atom at the Fermi level.", "The resistivity times λ is 27.0 × 10⁻¹⁶ Ω m² in the ab plane and 63.4 along c, with a harmonic mean of 33.3."]}, "run_times": {"this_property": ["r²SCAN single point with band energies (8 atoms, 392 k-points, bands at 66 k-points): 16 s on 4 vCPUs (AMD EPYC).", "r²SCAN single point with band energies, 4 runs (8 atoms, 392 k-points): from 9 s (bands at 169 k-points) to 13 s (bands at 438 k-points) on 16 vCPUs (AMD EPYC), summing to 46 s.", "BoltzTraP2, band interpolation and Boltzmann transport, 3 runs (8 atoms, 5 bands): from 10 s (66 irreducible k-points) to 17 s (438 irreducible k-points) on 4 vCPUs (AMD EPYC), summing to 39 s.", "Together these used 16 vCPU-minutes."]}}